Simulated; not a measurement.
{"material": "C2/m Hf₂Te(001) on Fm-3m ZrO₂(110)", "family": "metals on semiconductors and insulators", "design": {"substrate": "ZrO2 Fm-3m", "film": "Hf2Te", "fit": 1}, "method": "One abrupt interface between two stoichiometric slabs in vacuum, at 0 K, with the film strained to the substrate. Each crystal was relaxed beforehand in r²SCAN+rVV10 in VASP. The learned potential PET-MAD ranked its faces and endings, and with D3 chose the arrangement, and but for a ferromagnet set the film's thinning and inner displacements and each slab's far face, which DFT holds as they are. r²SCAN+rVV10 in our DFT code (PAW, 480 eV, dipole correction) relaxed up to 6 Å on each side of the interface, and the same atoms of each slab alone, for up to three pairs of endings. The values are those of the pair with the highest work of separation less what its two cuts cost in the potential. Band edges are those of the unstrained bulk crystals in HSE06, plus any spin–orbit shift from r²SCAN in VASP, lined up by the atoms' potentials in each slab's middle, and followed to the interface along any field there.", "check_against_measurements": {"summary": "The barriers were compared with published measurements on 249 pairs, whatever face was measured and with a pair's two barriers related by its measured gap, and were 0.45 eV off for electrons and 0.53 for holes (root mean square), with the largest misses on wide gaps. Their differences between two substrates under one metal beat predicting none, though for electrons only narrowly without the gaps of over 5 eV, but those between two metals on one substrate didn't: they were 0.44 eV off against 0.38, though 70% of those measured at 0.2 eV or more had the right sign. The works were compared with those of 62 pairs, mostly from liquid drops on ceramics or glass and then raised by 28% (the median by which the solid metals' calculated surface energies exceed their liquids' measured surface tensions), and were 0.76 J/m² too high on average, most of all on nitrides, SiC and diamond, and their differences were worse than predicting none (1.04 against 0.54 J/m²). The dipole is unchecked. Where two metals' barriers were calculated to differ by 0.65 eV or more, the measured difference was typically a third of that, so a ranking of metals is the calculation's, and may not hold in real contacts. The 25 electron barriers that were calculated at 0.6 eV or less, with 1.5 eV or more for holes, were 0.5 eV too low on average. About a fifth of the library was added after this comparison: most of its magnets, ordered alloys and semimetals, every crystal of over 24 atoms, and those with Pr, Nd or a noble gas. Eleven electron barriers with those metals, seven of them Cr's, were then 0.77 eV off, or 0.43 without Cr on BN, which was 2.2 eV too low. Three more were stopped unfinished.", "properties": {"electron barrier": {"bar": "missed, with an error in a change of substrate of 0.63 eV, against a bar of 0.40 and 1.31 for predicting no change", "least_change_taken_as_resolved": "0.65 eV"}, "hole barrier": {"bar": "missed, with an error in a change of substrate of 0.80 eV, against a bar of 0.40 and 1.71 for predicting no change", "least_change_taken_as_resolved": "0.8 eV"}}, "failed": {"a barrier's change between two metals on one substrate": "an error of 0.44 eV, against a bar of 0.40 and 0.38 for predicting no change", "work of separation": "an error in a change of 1.04 J/m², against a bar of 0.45 and 0.54 for predicting no change"}}, "warnings": ["Nothing tests whether the two crystals would react, or whether this interface could be grown. Other faces, endings or oxygen contents can give very different values."], "caution": "Some of these results are doubtful; see the notes after them.", "substrate": {"formula": "ZrO2", "space_group": "Fm-3m", "lattice_lengths_A": [5.081, 5.081, 5.081], "face": "(110)", "cells_in_the_ending": 1, "outer_planes_before_relaxing": "ZrO₂, ZrO₂ at 1.8 Å", "hse06_gap_eV": 5.0, "spin_orbit_coupling_included": true, "bare_ionisation_energy_eV": 6.53, "bare_electron_affinity_eV": 1.53}, "film": {"formula": "Hf2Te", "space_group": "C2/m", "lattice_lengths_A": [15.157, 3.735, 10.036], "face": "(001)", "cells_in_the_ending": 1, "outer_planes_before_relaxing": "HfTe, Te at 0.7 Å, Hf at 2.2 Å, Hf at 2.6 Å", "bare_work_function_eV": 3.45}, "fit": "2 cells of Hf₂Te(001) on 3 of ZrO₂(110), with [010] along [1-10], in 54.8 Å² and 147 atoms; the film is strained by +0.6% and −3.8% in the plane and +1.5% along its normal", "values": {"electron_barrier_eV": 0.23, "hole_barrier_eV": 4.77, "work_of_separation_J_per_m2": 1.08, "shortest_distance_across_A": 1.98, "interface_dipole_eV": 1.69}, "standard_errors": {"electron_barrier_eV": 0.2, "hole_barrier_eV": 0.2}, "definitions": {"electron_barrier_eV": "The substrate's conduction edge less the Fermi level.", "hole_barrier_eV": "The Fermi level less the substrate's valence edge.", "work_of_separation_J_per_m2": "The energy to part the interface into two relaxed slabs, with the film still strained.", "shortest_distance_across_A": "The shortest distance between an atom of the substrate and one of the film.", "interface_dipole_eV": "How far joining raises the film's levels against the substrate's, from where a common vacuum level puts them.", "standard_errors": "Rough allowances for tied endings, a field in a slab or charge in r²SCAN's bands. They aren't statistical, and leave out the method's own error."}, "search": ["the learned potential PET-MAD, with D3's dispersion, relaxed 32 placings, and has a work of separation of 1.54 J/m² for this one", "ZrO₂ ends, before relaxing and in one cell of its face, in ZrO₂, ZrO₂ at 1.8 Å", "Hf₂Te ends, before relaxing and in one cell of its face, in HfTe, Te at 0.7 Å, Hf at 2.2 Å, Hf at 2.6 Å"], "other_endings": [], "bonding": "shortest distance across 1.98 Å (Hf–O, the film's atom first); contacts within 1.17 times their covalent radii and 0.7 Å of both atoms' shortest: Hf–O 3.7 per nm² at 1.98–2.11 Å, Te–Zr 5.5 per nm² at 3.12–3.63 Å", "structure": {"cell_A": [[3.593, 0.0, 0.0], [0.0, 15.242, 0.0], [0.0, 0.0, 53.76]], "symbols": "Zr O O Zr O O Zr O O Zr O O Zr O O Zr O O Zr O O Zr O O Zr O O Zr O O Zr O O Zr O O Zr O O Zr O O Zr O O Zr O O Zr O O Zr O O Zr O O Zr O O Zr O O Zr O O Zr O O Zr O O Zr O O Zr O O Zr O O Zr O O Zr O O Zr O O Zr O O Zr O O Zr O O Hf Te Te Hf Hf Hf Hf Hf Hf Te Te Hf Hf Te Te Hf Hf Hf Hf Hf Hf Te Te Hf Hf Te Te Hf Hf Hf Hf Hf Hf Te Te Hf Hf Te Te Hf Hf Hf Hf Hf Hf Te Te Hf", "substrate_atoms": 99, "positions_from_the_learned_potential_A": [[0.0, 15.24, 7.71], [1.8, 1.23, 7.45], [1.8, 3.86, 7.45], [1.8, 2.54, 9.1], [0.0, 3.8, 9.28], [0.0, 1.27, 9.28], [3.59, 0.0, 11.15], [1.8, 1.27, 11.08], [1.8, 3.82, 11.08], [1.8, 2.54, 12.87], [0.0, 3.81, 12.87], [0.0, 1.27, 12.87], [0.0, 0.0, 14.66], [1.8, 1.27, 14.66], [1.8, 3.81, 14.66], [1.8, 2.54, 16.46], [0.0, 3.81, 16.46], [0.0, 1.27, 16.46], [0.0, 0.0, 18.26], [1.8, 1.27, 18.26], [1.8, 3.81, 18.26], [1.8, 2.54, 20.05], [0.0, 3.81, 20.05], [0.0, 1.27, 20.05], [0.0, 15.19, 21.76], [1.79, 1.18, 22.08], [1.8, 3.72, 21.9], [1.8, 2.69, 23.79], [3.59, 3.97, 23.64], [3.59, 1.55, 24.29], [3.59, 15.13, 25.52], [1.8, 0.9, 26.41], [1.8, 3.93, 25.49], [0.0, 5.08, 7.71], [1.8, 6.31, 7.45], [1.8, 8.94, 7.45], [1.8, 7.62, 9.1], [0.0, 8.88, 9.28], [0.0, 6.35, 9.28], [3.59, 5.08, 11.15], [1.8, 6.35, 11.08], [1.8, 8.9, 11.08], [1.8, 7.62, 12.87], [0.0, 8.89, 12.87], [0.0, 6.35, 12.87], [0.0, 5.08, 14.66], [1.8, 6.35, 14.66], [1.8, 8.89, 14.66], [1.8, 7.62, 16.46], [0.0, 8.89, 16.46], [0.0, 6.35, 16.46], [0.0, 5.08, 18.26], [1.8, 6.35, 18.26], [1.8, 8.89, 18.26], [1.8, 7.62, 20.05], [0.0, 8.89, 20.05], [0.0, 6.35, 20.05], [0.0, 5.04, 21.74], [1.8, 6.26, 21.84], [1.8, 8.82, 21.89], [1.79, 7.52, 23.53], [3.59, 8.97, 23.83], [3.59, 6.42, 23.55], [3.58, 5.22, 25.28], [1.79, 6.49, 25.33], [0.0, 8.81, 26.63], [0.0, 10.16, 7.71], [1.8, 11.39, 7.45], [1.8, 14.02, 7.45], [1.8, 12.7, 9.1], [0.0, 13.96, 9.28], [0.0, 11.43, 9.28], [3.59, 10.16, 11.15], [1.8, 11.43, 11.08], [1.8, 13.98, 11.08], [1.8, 12.7, 12.87], [0.0, 13.97, 12.87], [0.0, 11.43, 12.87], [0.0, 10.16, 14.66], [1.8, 11.43, 14.66], [1.8, 13.97, 14.66], [1.8, 12.7, 16.46], [0.0, 13.97, 16.46], [0.0, 11.43, 16.46], [0.0, 10.16, 18.26], [1.8, 11.43, 18.26], [1.8, 13.97, 18.26], [1.8, 12.7, 20.05], [0.0, 13.97, 20.05], [0.0, 11.43, 20.05], [0.0, 10.2, 21.77], [1.8, 11.33, 21.85], [1.79, 13.89, 21.84], [1.8, 12.8, 23.67], [3.59, 14.24, 23.62], [0.0, 11.67, 23.63], [0.0, 10.29, 25.37], [1.8, 11.16, 25.53], [1.79, 13.9, 25.38], [1.81, 7.6, 45.95], [0.02, 9.77, 46.31], [0.02, 5.42, 45.6], [1.82, 10.48, 44.06], [0.02, 7.99, 43.65], [1.81, 5.49, 43.24], [0.02, 10.54, 41.67], [1.82, 8.04, 41.24], [0.02, 5.49, 40.84], [1.81, 10.55, 39.37], [1.82, 6.22, 38.69], [0.02, 8.45, 38.63], [1.82, 7.47, 36.09], [0.02, 9.71, 36.02], [0.02, 5.38, 35.35], [1.82, 10.44, 33.87], [0.02, 7.89, 33.47], [1.81, 5.4, 33.05], [0.02, 10.41, 31.49], [1.82, 7.91, 31.1], [0.02, 5.43, 30.69], [1.82, 10.49, 29.18], [1.82, 6.09, 28.46], [0.02, 8.34, 28.52], [0.02, 15.22, 45.95], [1.82, 2.15, 46.31], [1.81, 13.04, 45.6], [0.02, 2.86, 44.06], [1.82, 0.37, 43.65], [0.02, 13.11, 43.24], [1.82, 2.92, 41.67], [0.02, 0.42, 41.24], [1.82, 13.11, 40.84], [0.02, 2.93, 39.37], [0.02, 13.84, 38.69], [1.81, 0.83, 38.63], [0.02, 15.09, 36.09], [1.82, 2.09, 36.02], [1.82, 13.0, 35.35], [0.02, 2.82, 33.87], [1.81, 0.27, 33.47], [0.02, 13.02, 33.05], [1.81, 2.79, 31.48], [0.02, 0.31, 31.04], [1.81, 13.08, 30.65], [0.02, 2.88, 29.12], [0.01, 13.74, 28.39], [1.81, 0.78, 28.41]], "relaxed_positions_A": [[0.0, 15.24, 7.71], [1.8, 1.23, 7.45], [1.8, 3.86, 7.45], [1.8, 2.54, 9.1], [0.0, 3.8, 9.28], [0.0, 1.27, 9.28], [3.59, 0.0, 11.15], [1.8, 1.27, 11.08], [1.8, 3.82, 11.08], [1.8, 2.54, 12.87], [0.0, 3.81, 12.87], [0.0, 1.27, 12.87], [0.0, 0.0, 14.66], [1.8, 1.27, 14.66], [1.8, 3.81, 14.66], [1.8, 2.54, 16.46], [0.0, 3.81, 16.46], [0.0, 1.27, 16.46], [0.0, 0.0, 18.26], [1.8, 1.27, 18.26], [1.8, 3.81, 18.26], [1.8, 2.54, 20.05], [0.0, 3.81, 20.05], [0.0, 1.27, 20.05], [0.0, 15.2, 21.81], [1.8, 1.14, 22.01], [1.8, 3.67, 21.91], [1.8, 2.68, 23.89], [3.59, 4.01, 23.68], [3.59, 1.54, 24.14], [3.6, 15.17, 25.52], [1.8, 0.99, 26.2], [1.8, 3.91, 25.5], [0.0, 5.08, 7.71], [1.8, 6.31, 7.45], [1.8, 8.94, 7.45], [1.8, 7.62, 9.1], [0.0, 8.88, 9.28], [0.0, 6.35, 9.28], [3.59, 5.08, 11.15], [1.8, 6.35, 11.08], [1.8, 8.9, 11.08], [1.8, 7.62, 12.87], [0.0, 8.89, 12.87], [0.0, 6.35, 12.87], [0.0, 5.08, 14.66], [1.8, 6.35, 14.66], [1.8, 8.89, 14.66], [1.8, 7.62, 16.46], [0.0, 8.89, 16.46], [0.0, 6.35, 16.46], [0.0, 5.08, 18.26], [1.8, 6.35, 18.26], [1.8, 8.89, 18.26], [1.8, 7.62, 20.05], [0.0, 8.89, 20.05], [0.0, 6.35, 20.05], [-0.0, 5.01, 21.8], [1.8, 6.23, 21.83], [1.8, 8.78, 21.86], [1.79, 7.52, 23.53], [3.59, 9.01, 23.77], [3.59, 6.46, 23.53], [3.59, 5.24, 25.33], [1.79, 6.45, 25.28], [0.02, 8.69, 26.47], [0.0, 10.16, 7.71], [1.8, 11.39, 7.45], [1.8, 14.02, 7.45], [1.8, 12.7, 9.1], [0.0, 13.96, 9.28], [0.0, 11.43, 9.28], [3.59, 10.16, 11.15], [1.8, 11.43, 11.08], [1.8, 13.98, 11.08], [1.8, 12.7, 12.87], [0.0, 13.97, 12.87], [0.0, 11.43, 12.87], [0.0, 10.16, 14.66], [1.8, 11.43, 14.66], [1.8, 13.97, 14.66], [1.8, 12.7, 16.46], [0.0, 13.97, 16.46], [0.0, 11.43, 16.46], [0.0, 10.16, 18.26], [1.8, 11.43, 18.26], [1.8, 13.97, 18.26], [1.8, 12.7, 20.05], [0.0, 13.97, 20.05], [0.0, 11.43, 20.05], [0.0, 10.2, 21.83], [1.8, 11.28, 21.8], [1.8, 13.83, 21.83], [1.8, 12.79, 23.71], [3.59, 14.21, 23.62], [0.0, 11.65, 23.58], [0.0, 10.3, 25.39], [1.8, 11.17, 25.42], [1.8, 13.89, 25.37], [1.81, 7.5, 45.83], [0.02, 9.67, 46.19], [0.02, 5.32, 45.48], [1.81, 10.38, 43.95], [0.02, 7.89, 43.53], [1.81, 5.39, 43.12], [0.02, 10.44, 41.56], [1.81, 7.94, 41.13], [0.02, 5.39, 40.73], [1.81, 10.45, 39.25], [1.81, 6.12, 38.57], [0.02, 8.35, 38.51], [1.81, 7.37, 35.97], [0.02, 9.61, 35.91], [0.02, 5.28, 35.23], [1.81, 10.34, 33.76], [0.02, 7.79, 33.36], [1.81, 5.3, 32.93], [0.02, 10.39, 31.34], [1.81, 7.95, 30.92], [0.02, 5.44, 30.57], [1.81, 10.52, 29.04], [1.82, 6.09, 28.36], [0.02, 8.35, 28.41], [0.01, 15.12, 45.83], [1.81, 2.05, 46.19], [1.81, 12.94, 45.48], [0.02, 2.76, 43.95], [1.81, 0.27, 43.53], [0.02, 13.01, 43.12], [1.81, 2.82, 41.56], [0.02, 0.32, 41.13], [1.81, 13.01, 40.73], [0.02, 2.83, 39.25], [0.02, 13.74, 38.57], [1.81, 0.73, 38.51], [0.02, 15.0, 35.97], [1.81, 1.99, 35.91], [1.81, 12.9, 35.23], [0.02, 2.72, 33.76], [1.81, 0.17, 33.36], [0.02, 12.92, 32.93], [1.81, 2.75, 31.33], [0.01, 0.34, 30.85], [1.81, 13.11, 30.55], [0.01, 2.9, 29.0], [0.01, 13.74, 28.3], [1.81, 0.8, 28.3]], "largest_force_eV_per_A": 0.064}, "notes_on_the_results": {"known_limit": "The crystals have begun to react or mix, which the values include, where atoms have lost at least half of their shortest bonds to their own crystal and are bonded to the other: 1 O of ZrO₂ (from Zr to Hf). Against measurements of liquid metals on crystals with a gap, this method's works of separation did worse than predicting no change. They are those of ideal, clean faces, and can be many times the measured ones, above all on diamond, SiC and nitrides. Our DFT code often warns that a k-mesh, which is shifted off Γ, lacks the crystal's symmetry. For 107 bulk crystals with that warning, the HSE06 gaps were within 0.1 eV of VASP's. Its effect on the slabs is untested.", "warnings": ["The Fermi level has reached r²SCAN's own conduction band, whose carriers hold it back, so the barriers are less sure. The edges are read just behind the relaxed atoms.", "The interface has rearranged, moving an atom of O in ZrO₂ by 2.1 Å. The work includes that, and another search could end elsewhere."]}, "run_times": ["structure search with the learned potential PET-MAD and D3 (147 atoms): 303 s on 16 vCPUs (AMD EPYC).", "r²SCAN+rVV10 potentials and edges of a bulk crystal in our DFT code (3 atoms): 3 s on 16 vCPUs (AMD EPYC).", "HSE06 band edges of a bulk crystal in our DFT code (3 atoms): 7 s on 16 vCPUs (Intel Xeon).", "r²SCAN+rVV10 relaxation of a slab in our DFT code, 4 runs (48 to 147 atoms): 85 to 4,042 s each on 16 vCPUs (AMD EPYC, Intel Xeon).", "r²SCAN+rVV10 single point of a slab in our DFT code, 3 runs (48 to 147 atoms): 145 to 464 s each on 16 vCPUs (AMD EPYC, Intel Xeon)."]}